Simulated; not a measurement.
{"material": "amorphous Ge₁₇S₄₃.₂Se₃₉.₈", "family": "chalcogenide glasses", "design": {"Ge": 17, "As": 0, "Sb": 0, "Si": 0, "Ga": 0, "chalcogens": {"S": 52, "Se": 48}}, "nominal_atomic_percent": {"Ge": 17, "S": 43.16, "Se": 39.84}, "method": "One small cell of this glass, which a learned potential quenched from the melt. r²SCAN-D3 in the DFT code relaxed the atoms without spin, in a cell whose volume the potential had set, and HSE06 was run on the result. A gap lies between a cell's highest filled and lowest empty levels at Γ. The gap without tail states leaves about four orbitals per hundred atoms out of each band. The formation energy is from the elements' crystals, with no correction. The quench is many orders of magnitude faster than any real melt's, and the glass has no hydrogen or pores, so a deposited film may be denser or lighter. This composition may crystallise or unmix when it is really melted. In tests r²SCAN-D3 lowered the potential's resting cells by 20 to 75 meV/atom, so the potential's structures are approximate.", "check_against_measurements": "None of these values has been checked against measurements.", "atoms_in_the_cell": {"Ge": 13, "S": 34, "Se": 32}, "shows_crystalline_order": false, "formation_energy_ev_per_atom": -0.078, "r2scan_gap_ev": 1.768, "r2scan_gap_without_tail_states_ev": 2.068, "hse06_gap_ev": 2.431, "hse06_gap_without_tail_states_ev": 2.75, "relaxation": {"converged": true, "steps": 46, "energy_change_ev": -4.629, "largest_force_left_ev_per_angstrom": 0.039}, "structure_from_the_learned_potential": {"cubic_cell_side_angstrom": 13.469, "positions_angstrom": {"Ge": [[7.286, 9.584, 4.948], [6.496, 4.467, 9.942], [2.487, 8.695, 11.699], [1.891, 0.549, 6.898], [5.19, 6.158, 12.803], [8.694, 6.936, 0.5], [5.992, 9.654, 8.341], [4.312, 10.278, 3.492], [6.578, 1.621, 6.66], [10.706, 7.042, 11.849], [13.261, 6.807, 10.231], [4.694, 7.774, 5.811], [1.785, 10.295, 1.247]], "S": [[11.868, 5.794, 6.699], [6.703, 10.918, 6.642], [6.659, 7.446, 4.819], [0.185, 7.536, 4.093], [5.251, 3.951, 13.251], [8.6, 13.381, 4.364], [8.584, 0.617, 0.232], [9.328, 5.385, 12.464], [0.071, 10.571, 2.669], [7.5, 4.764, 7.956], [3.942, 3.134, 3.749], [9.513, 9.72, 4.732], [3.358, 12.326, 3.266], [7.799, 2.268, 1.206], [0.938, 9.962, 12.704], [2.845, 12.287, 1.268], [1.349, 0.094, 9.03], [10.278, 11.901, 10.847], [12.83, 6.63, 12.437], [3.898, 13.137, 6.371], [5.017, 0.513, 7.869], [2.075, 2.633, 4.373], [0.408, 13.104, 5.495], [12.334, 0.692, 12.102], [9.68, 8.684, 12.953], [3.607, 9.704, 5.526], [7.877, 3.019, 11.013], [5.098, 7.644, 7.997], [7.042, 1.216, 10.527], [6.486, 10.53, 3.084], [3.265, 6.099, 5.374], [10.074, 6.512, 6.036], [8.706, 4.872, 3.146], [0.314, 11.807, 8.754]], "Se": [[6.818, 0.094, 12.441], [11.041, 7.451, 9.567], [0.486, 4.954, 1.598], [12.571, 8.589, 2.461], [3.371, 8.7, 1.976], [4.29, 10.936, 9.456], [12.986, 2.835, 1.313], [4.272, 3.691, 9.677], [1.474, 8.338, 9.578], [8.665, 1.185, 7.716], [6.412, 7.224, 1.083], [9.825, 1.254, 5.657], [11.392, 3.689, 7.122], [4.522, 9.946, 11.574], [6.375, 6.68, 10.829], [3.976, 5.351, 3.432], [9.627, 3.165, 2.1], [9.951, 6.594, 2.5], [10.868, 0.555, 10.442], [12.089, 3.486, 9.407], [6.033, 3.958, 6.546], [12.353, 2.881, 12.501], [2.04, 2.891, 6.598], [3.672, 3.191, 11.92], [8.798, 11.569, 9.237], [12.514, 12.154, 6.961], [10.191, 8.693, 6.559], [0.611, 4.739, 9.373], [2.815, 6.611, 12.8], [7.86, 9.463, 9.811], [6.619, 0.851, 4.4], [13.11, 5.416, 3.723]]}}, "structure_relaxed_by_dft": {"cubic_cell_side_angstrom": 13.469, "positions_angstrom": {"Ge": [[7.371, 9.853, 4.922], [5.977, 4.325, 9.952], [2.483, 8.911, 11.734], [2.345, 0.593, 7.034], [4.778, 6.024, 12.877], [8.514, 6.558, 0.393], [6.104, 9.822, 8.456], [4.415, 10.678, 3.478], [6.968, 1.908, 6.561], [10.613, 7.093, 11.836], [13.208, 7.0, 10.196], [4.724, 8.061, 5.833], [1.8, 10.42, 1.338]], "S": [[11.713, 6.043, 5.679], [6.984, 11.016, 6.791], [6.596, 7.772, 4.692], [0.678, 6.536, 2.808], [4.107, 3.878, 12.905], [8.666, 13.225, 4.568], [8.063, 0.614, 0.654], [9.356, 5.277, 12.22], [0.266, 10.004, 2.956], [7.45, 4.848, 8.338], [4.465, 3.498, 3.939], [9.577, 9.749, 4.621], [3.257, 12.607, 3.331], [9.225, 2.288, 0.403], [0.928, 10.139, 12.793], [2.58, 12.524, 1.386], [1.799, 0.712, 9.226], [8.901, 12.695, 11.048], [12.768, 6.798, 12.385], [4.365, 13.125, 6.663], [5.598, 0.701, 7.921], [2.699, 2.505, 4.166], [0.92, 12.609, 6.061], [12.234, 12.847, 12.346], [9.473, 8.485, 13.162], [3.698, 10.003, 5.478], [7.096, 2.522, 10.811], [5.122, 7.866, 7.994], [5.802, 1.172, 11.615], [6.604, 11.076, 3.237], [3.267, 6.398, 5.461], [9.723, 6.61, 6.077], [8.728, 4.378, 3.203], [0.737, 12.405, 9.329]], "Se": [[6.001, 1.323, 0.363], [11.011, 7.665, 9.578], [13.392, 3.89, 0.223], [12.715, 8.249, 2.191], [3.788, 9.173, 1.775], [4.415, 11.184, 9.501], [0.739, 1.779, 0.75], [3.85, 3.596, 9.226], [1.536, 8.445, 9.608], [9.074, 1.392, 7.586], [6.279, 6.515, 1.185], [10.192, 0.954, 5.55], [11.797, 3.985, 6.302], [4.549, 10.088, 11.576], [5.889, 6.499, 10.89], [3.821, 5.586, 3.496], [10.05, 2.808, 2.382], [9.526, 6.321, 2.525], [10.744, 0.362, 10.982], [11.897, 3.912, 8.671], [6.324, 4.22, 6.549], [12.369, 0.307, 0.86], [2.053, 2.825, 6.261], [2.654, 4.099, 11.255], [9.368, 11.059, 9.529], [12.82, 12.674, 7.659], [9.963, 8.718, 6.55], [0.451, 5.011, 9.063], [2.634, 7.036, 13.169], [7.86, 9.394, 10.067], [7.05, 1.263, 4.273], [12.919, 4.814, 2.419]]}}, "run_times": ["a learned potential's quench at 0.5 K/ps in LAMMPS, 4 melts to a run, 4 runs (399 to 401 atoms): 5,417 to 5,531 s each on 4 vCPUs (AMD EPYC).", "a learned potential's quench of 6 small cells in LAMMPS (81 atoms): 230 s on 4 vCPUs (AMD EPYC).", "r²SCAN-D3 relaxation, 6 runs (79 to 81 atoms): 160 to 643 s each on 16 vCPUs (AMD EPYC, Intel Xeon).", "r²SCAN-D3 single point, 6 runs (79 to 81 atoms): 9 to 18 s each on 16 vCPUs (AMD EPYC, Intel Xeon).", "HSE06 single point, 6 runs (79 to 81 atoms): 24 to 82 s each on 16 vCPUs (AMD EPYC, Intel Xeon)."]}